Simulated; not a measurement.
{"title": "Diffusion of Na through hexagonal NbN, as an interstitial", "series": ["Guests in hexagonal NbN, between the sites", "Na in conducting nitrides, between the sites"], "method": "Plane-wave PAW DFT in our DFT code, in a neutral periodic cell of the ideal crystal, of fixed size, at 0 K, with no zero-point energy or spin–orbit coupling. The learned potential PET-OMat-S 1.0 proposed starting structures, and gives none of the values. r²SCAN relaxed them with quicker settings: a 2×2×2 k-mesh, a smearing of 0.2 eV, coarser grids, larger cores for a host's late metals, and plane waves that fade out around 390 eV. r²SCAN's energies are single points at those structures, on a 6×6×6 mesh (interpolated from a coarser one) with that cutoff at 510 eV and a search for lower electronic and magnetic states, and are extrapolated from a smearing of 0.1 eV to none. PBEsol, RPBE and optB86b-vdW gave single points on the coarse mesh, with spin only where r²SCAN has moments and with those structures stretched to each one's own lattice, and take r²SCAN's correction for the mesh.", "search": "The potential found 5 forms and tried 14 paths between them. r²SCAN then made 9 relaxations, screened the saddles that could matter by single points, and made 6 climbing-image elastic bands, from bent starts. No saddle's vibrations were calculated. The search lets the guest push out a host atom that stays near, but adds no other defect to the ideal crystal. This is diffusion through the perfect lattice, while in a real film grain boundaries are often much faster.", "definitions": "The migration barrier is the highest saddle of the lowest path found on which the guest can travel without end, over the defect's lowest form. The highest saddle over the guest's own element is the solution energy plus the barrier. The guest comes from body-centred cubic Na. A relaxation volume is by how much the defect would swell the crystal at a fixed shape (which the bulk modulus also assumes), and directions are on the conventional cell's three axes.", "known_errors": "Interstitials' barriers in compounds haven't been checked against measurements. In tests, a final mesh 1.6 times as dense moved 9 barriers by 0.01 eV on average (0.4% of their size, and 0.03 eV at most), and 21 vacancies' formation energies by 0.03 eV on average (1.4% of their size, and 0.13 eV at most). Cells of twice the size moved 14 barriers by 0.09 eV on average (3.0% of their size, and 0.39 eV at most), and 12 vacancies' formation energies by 0.07 eV on average (2.3% of their size, and 0.29 eV at most). VASP in our DFT code's place moved 7 barriers by 0.01 eV on average (0.3% of their size, and 0.02 eV at most), and 4 vacancies' formation energies by 0.01 eV on average (0.3% of their size, and 0.02 eV at most). The search can miss a lower path or form. Of 53 routes that a test searched again, twice as hard and with other potentials, 4 ended with a saddle or a resting form over 0.1 eV lower, and 2 with one that much higher, by up to 23% of the barrier. ", "host": {"name": "hexagonal NbN", "structure": "WC type", "space_group": "P-6m2 (187)", "r²SCAN lattice constants, Å": [2.953, 2.953, 2.876], "r²SCAN bulk modulus, GPa": 332, "supercell": "128 sites, at least 11.5 Å from their images", "formation energy, eV per atom": {"r²SCAN": -1.33, "PBEsol": -1.33, "RPBE": -0.95, "optB86b-vdW": -1.34}, "r²SCAN mean Bader charges, e": {"Nb": 1.59, "N": -1.59}, "r²SCAN chemical potentials, in eV from the pure elements'": {"Nb-rich": {"Nb": 0.0, "N": -2.66}, "N-rich": {"Nb": -2.66, "N": 0.0}}}, "values": {"migration barrier, eV": {"r²SCAN": 2.14, "PBEsol": 2.22, "RPBE": 2.04, "optB86b-vdW": 2.17}, "solution energy, eV": {"r²SCAN": 9.82, "PBEsol": 10.06, "RPBE": 10.02, "optB86b-vdW": 9.8}, "highest saddle over the guest's own element, eV": {"r²SCAN": 11.95, "PBEsol": 12.28, "RPBE": 12.06, "optB86b-vdW": 11.97}, "directions": "That barrier is for travel along [0 0 1] or any equivalent.", "migration barrier in all three dimensions, eV": {"r²SCAN": 3.02, "PBEsol": 2.91, "RPBE": 2.49, "optB86b-vdW": 2.9}, "agreement": "r²SCAN, PBEsol, RPBE and optB86b-vdW put the migration barrier from 2.04 to 2.22 eV, a spread of 8% of r²SCAN's value."}, "rates": {"about": "Each is log₁₀ of a rate in s⁻¹, as ν exp(−E/kT) with that functional's energy. ν is 7.3 THz, the frequency in a sine-shaped well of the limiting hop's r²SCAN height, length and mass. That leaves out the entropy and the number of equivalent hops, which can add two or more decades, and an error of 0.1 eV is 0.75 decades at 400 °C.", "one interstitial's passages over the highest saddle": {"100 °C": {"r²SCAN": -16.0, "PBEsol": -17.1, "RPBE": -14.7, "optB86b-vdW": -16.5}, "400 °C": {"r²SCAN": -3.1, "PBEsol": -3.7, "RPBE": -2.4, "optB86b-vdW": -3.4}, "800 °C": {"r²SCAN": 2.8, "PBEsol": 2.5, "RPBE": 3.3, "optB86b-vdW": 2.7}}}, "the lowest form, in r²SCAN": {"form": "The guest lies off the sites, 1.7 Å from the nearest.", "guest's nearest atoms' distances, Å": {"N": [1.91, 1.91, 1.91], "Nb": [2.35, 2.35, 2.35, 2.35, 2.35, 2.35]}, "guest's Bader charge, e": 0.68, "guest's Bader volume, Å³": 4.4, "guest's moment, μB": 0.0, "relaxation volume, Å³": 14.0, "atoms around the guest (x y z from it, Å)": "N 0.00 -1.91 0.00; N -1.65 0.95 0.00; N 1.65 0.96 0.00; Nb 0.00 1.80 1.50; Nb -1.56 -0.90 1.50; Nb 0.00 1.80 -1.50; Nb 1.56 -0.90 1.50; Nb -1.56 -0.90 -1.50; Nb 1.56 -0.90 -1.50; N 0.00 -1.72 2.89; N -1.49 0.86 2.89; N 1.49 0.86 2.89; N 1.49 0.86 -2.89; N 0.00 -1.72 -2.89; N -1.49 0.86 -2.89; N 2.97 -1.72 0.00; N 0.00 3.44 0.00; N -2.98 -1.72 0.00"}, "the highest saddle, in r²SCAN": {"on a hop in which": "the guest moves 2.86 Å", "guest's nearest atoms' distances, Å": {"Nb": [2.08, 2.08, 2.09], "N": [2.25, 2.25, 2.25, 2.25, 2.25, 2.25]}, "guest's Bader charge, e": 0.75, "guest's Bader volume, Å³": 4.8, "guest's moment, μB": 0.04, "relaxation volume, Å³": 15.1, "atoms around the guest (x y z from it, Å)": "Nb -1.80 -1.04 0.00; Nb 0.00 2.08 0.00; Nb 1.81 -1.04 0.00; N -1.50 0.87 -1.43; N -1.50 0.87 1.43; N 0.00 -1.74 -1.43; N 0.00 -1.74 1.43; N 1.50 0.87 -1.43; N 1.50 0.87 1.43; Nb -1.48 -0.86 -2.87; Nb -1.48 -0.86 2.87; Nb 0.00 1.71 -2.87; Nb 0.00 1.71 2.87; Nb 1.48 -0.86 -2.87; Nb 1.48 -0.86 2.87; Nb -2.96 1.71 0.00; Nb 0.00 -3.42 0.00; Nb 2.97 1.71 0.00"}, "path": {"about": "Energies here are r²SCAN's with the quicker settings, over form A, which is the lowest with the final ones. These hops can be repeated without end, and each round advances the guest by 2.88 Å along [0 0 1] on average.", "forms": {"A": {"energy, eV": 0.0, "form": "The guest lies off the sites, 1.7 Å from the nearest."}}, "hops": [{"from": "A", "to": "A", "in which": "the guest moves 2.86 Å", "top, eV": 2.1}]}, "run_times": ["r²SCAN relaxation of the perfect supercell, in our DFT code (128 atoms): 78 s on 16 vCPUs (AMD EPYC).", "r²SCAN single points at the full cutoff, on the fine mesh with a search for lower electronic states, and on the coarse mesh, in our DFT code (128 atoms): 542 s on 16 vCPUs (AMD EPYC).", "single points in PBEsol, RPBE, optB86b-vdW, in our DFT code (128 atoms): 111 s on 8 vCPUs (AMD EPYC).", "relaxations of a reference crystal or molecule in each functional, in our DFT code, 8 runs (1 to 2 atoms): 7 to 19 s each on 8 vCPUs (AMD EPYC).", "a search for forms and paths with the learned potential PET-OMat-S 1.0, which only proposes structures (129 atoms): 404 s on 8 vCPUs (AMD EPYC).", "a stretch of the search for the lowest path, which is many r²SCAN relaxations and elastic bands, in our DFT code (129 atoms): 153 s on one H100.", "r²SCAN single points at the full cutoff, on the fine mesh with a search for lower electronic states, and on the coarse mesh, in our DFT code, 3 runs (129 atoms): 32 to 63 s each on one H100.", "single points in PBEsol, RPBE, optB86b-vdW, in our DFT code (129 atoms): 35 s on one H100."]}